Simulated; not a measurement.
{"formula": "LiAsO2", "space_group": "P2_1/c", "property": "band gap", "method": {"name": "HSE06, without phonons or spin–orbit coupling, but for the values that name the coupling", "program": "dft", "known_error": "In our tests on crystals other than halides to which it gave 4 to 6 eV, HSE06 missed 14 measured band gaps by 0.4 eV on average, nearly always too narrow, and 28 edges of absorption by as much, either way."}, "notes": ["HSE06's band edges were sought on its k-mesh, at points where the ground state's bands lie at or near their edges, and where its own levels pointed to a narrower gap. So a place that symmetry doesn't fix is usually taken from those bands, and is only rough.", "Coordinates of k are in the reciprocal axes of the conventional cell."], "structure": {"cell": {"a": 4.697, "b": 16.48, "c": 5.434, "beta": 89.84}, "sites": [["Li", "4e", 0.2568, 0.2082, 0.3513], ["Li", "4e", 0.2439, 0.7076, 0.4811], ["As", "4e", 0.2276, 0.5977, 1.0128], ["As", "4e", 0.2709, 0.0969, 0.8836], ["O", "4e", 0.1019, 0.6166, 0.6974], ["O", "4e", 0.1563, 0.6907, 0.1377], ["O", "4e", 0.3432, 0.1901, 0.008], ["O", "4e", 0.3989, 0.1168, 0.5675]], "relaxed_in": "r²SCAN+rVV10", "starting_structure": "a guess, made by putting other elements into another crystal's structure, and relaxing or resizing it with learned potentials"}, "values": {"band_gap_eV": 4.99, "gap_type": "indirect", "valence_top_at": "Γ", "conduction_bottom_at": "near k = (0.4, 0, 0.44)", "least_direct_gap_eV": 5.12, "least_direct_gap_at": "near k = (0.37, 0.08, 0.47)", "band_gap_with_spin_orbit_eV": 4.99}, "ground_state": {"method": "r²SCAN+rVV10", "program": "dft", "energy_above_hull_meV_per_atom": 3, "band_gap_eV": 4.13, "magnetic_order": "none"}, "notes_on_the_results": {"notes": ["Spin–orbit coupling doesn't change the gap in r²SCAN on this structure, and so is taken not to change HSE06's."]}, "run_times": {"this_property": ["HSE06 single point with band energies (32 atoms, 12 k-points, bands at 8 k-points): 44 s on 16 vCPUs (Intel Xeon).", "r²SCAN single point (32 atoms, 24 k-points): 38 s on 4 vCPUs (Intel Xeon).", "r²SCAN single point (32 atoms, 96 k-points): 14 s on 16 vCPUs (Intel Xeon).", "r²SCAN single point with band energies, 2 runs (32 atoms, 24 k-points): 12 s (bands at 17 k-points) and 28 s (bands at 64 k-points) on 16 vCPUs (Intel Xeon).", "r²SCAN+SOC single point with band energies (32 atoms, 24 k-points, with a search for the band edges over many further k-points): 23 s on 16 vCPUs (Intel Xeon).", "Together these used 35 vCPU-minutes.", "Of these, the runs added for a study of the band edges with spin–orbit coupling (methods run: r²SCAN, r²SCAN+SOC) used 23 vCPU-minutes.", "A calculation may also rest on runs that weren't added for it."]}}